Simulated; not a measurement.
{"series": "Competing phases: a (001) superlattice of rutile TiO₂ and GeO₂, stress-free", "what_changes": "the number of planes of each", "about": "These values are gathered from the members' own records, and the series may have further members that aren't given here. A pair of members is compared in the methods that have both. The methods disagree on it if two put it in opposite orders, each by more than any stated margin, and it's otherwise too close to tell if one is within that margin. Signs are counted likewise. A percentage is null where the mean size is within the margin. Agreement between methods doesn't show that they're right.", "quantities": [{"quantity": "its energy over the compounds into which it could split, in meV per formula unit", "methods_and_checks": ["DFT in VASP at 0 K, in small ordered cells, from structures that the learned potential PET-MAD proposed. Each functional has its own relaxations, but for HSE06, which is on the r²SCAN+rVV10 structures. For such cells it has no check against measurements."], "members": [{"member": "7 and 1", "r²SCAN+rVV10": 31.2, "PBEsol": 28.4, "LDA": 31.3, "HSE06": 31.5}, {"member": "5 and 1", "r²SCAN+rVV10": 40.9, "PBEsol": 37.2, "LDA": 41.1, "HSE06": 42.2}, {"member": "3 and 1", "r²SCAN+rVV10": 62.7, "PBEsol": 57.9, "LDA": 63.9, "HSE06": 64.1}, {"member": "2 and 1", "r²SCAN+rVV10": 73.0, "PBEsol": 69.9, "LDA": 76.8, "HSE06": 75.4}, {"member": "1 and 1", "r²SCAN+rVV10": 23.0, "PBEsol": 9.0, "LDA": 12.3, "HSE06": 25.9}, {"member": "2 and 2", "r²SCAN+rVV10": 123.4, "PBEsol": 123.2, "LDA": 131.1, "HSE06": 124.7}, {"member": "3 and 3", "r²SCAN+rVV10": 96.8, "PBEsol": 91.6, "LDA": 98.7, "HSE06": 97.2}, {"member": "1 and 3", "r²SCAN+rVV10": 76.8, "PBEsol": 72.7, "LDA": 78.4, "HSE06": 77.0}], "agreement": {"margin": 1.5, "all methods": {"on_each_member's_sign": {"agree": 8, "disagree": 0}, "on_each_pair's_order": {"agree": 28, "disagree": 0}}, "PBEsol against r²SCAN+rVV10": {"on_each_member's_sign": {"agree": 8, "disagree": 0}, "on_each_pair's_order": {"agree": 28, "disagree": 0}, "mean_difference": -4.74, "mean_absolute_difference_as_percent_of_the_mean_size": 7.2, "mean_absolute_difference_in_changes_between_members_as_percent_of_their_mean_size": 9.9}, "LDA against r²SCAN+rVV10": {"on_each_member's_sign": {"agree": 8, "disagree": 0}, "on_each_pair's_order": {"agree": 28, "disagree": 0}, "mean_difference": 0.725, "mean_absolute_difference_as_percent_of_the_mean_size": 5.2, "mean_absolute_difference_in_changes_between_members_as_percent_of_their_mean_size": 13.3}, "HSE06 against r²SCAN+rVV10": {"on_each_member's_sign": {"agree": 8, "disagree": 0}, "on_each_pair's_order": {"agree": 28, "disagree": 0}, "mean_difference": 1.28, "mean_absolute_difference_as_percent_of_the_mean_size": 1.9, "mean_absolute_difference_in_changes_between_members_as_percent_of_their_mean_size": 2.8}}}]}